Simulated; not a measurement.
{"formula": "Fr2SnTeSe2", "space_group": "C2/m", "property": "Bader charges", "method": {"name": "r²SCAN+rVV10, with Bader's analysis of the density", "program": "our DFT code", "known_error": "In our tests on over 100 crystals, our DFT code's and VASP's mean charges of an element differed by 0.01 e in the median, and by about 0.3 e at most, in perchlorates, where our DFT code's match a calculation with all the electrons."}, "notes": ["Sites are numbered by element in the order of the structure's list, and are given only where an element's atoms differ by 0.05 e or more.", "A Bader charge is not an oxidation state: in a salt it's usually smaller, and in an alloy it also counts how the atoms share the space.", "Our own script averages the atoms' charges, and gives any maximum of the density on a bond between two like atoms of a non-metal or metalloid to those atoms.", "The values leave out spin–orbit coupling.", "The remaining notes are on the crystal's structure and ground state.", "Nearly all the compounds of Fr from which the hull is built are copies of like elements' compounds, so a missing competing phase is likelier than usual.", "The gap in r²SCAN+rVV10 is typically 20 to 30% too narrow, by our tests."], "structure": {"cell": {"a": 14.788, "b": 7.726, "c": 10.854, "beta": 123.78}, "sites": [["Fr", "4i", 0.0802, 0, 0.3608], ["Fr", "4i", 0.2804, 0, 0.153], ["Sn", "4i", 0.3837, 0, 0.8132], ["Te", "4i", 0.4027, 0, 0.5809], ["Se", "4g", 0, 0.251, 0], ["Se", "4i", 0.1998, 0, 0.7661]], "relaxed_in": "r²SCAN+rVV10", "starting_structure": "a guess, made by putting other elements into another crystal's structure, with its cell estimated from like compounds, by learned potentials and a fit to DFT's volumes"}, "values": {"mean_charges_e": {"Fr": 0.8, "Sn": 1.11, "Te": -0.81, "Se": -0.95}, "charges_of_unlike_sites_e": {"Se1": -0.9, "Se2": -1.0}, "mean_basin_volumes_Å3": {"Fr": 45.9, "Sn": 23.0, "Te": 55.6, "Se": 43.5}}, "ground_state": {"method": "r²SCAN+rVV10", "program": "our DFT code", "energy_above_hull_meV_per_atom": 0, "magnetic_order": "none"}, "run_times": {"this_property": ["Our DFT code, r²SCAN+rVV10 single point with Bader charges (12 atoms, 100 k-points): 14 s on 16 vCPUs (AMD EPYC)."]}}